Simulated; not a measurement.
{"material": "amorphous Si₉₂Mg₈ oxide", "family": "silicate, aluminate and oxynitride glasses", "design": {"Al": 0, "Mg": 8, "Sr": 0, "La": 0, "Y": 0, "Sc": 0, "Ta": 0, "Ti": 0, "nitrogen": 0}, "nominal_atomic_percent": {"Si": 31.51, "Mg": 2.74, "O": 65.75}, "method": "One small cell of this glass, which a learned potential quenched from the melt. r²SCAN in the DFT code relaxed the atoms without spin, in a cell whose volume the potential had set, and HSE06 was run on the result. A gap lies between a cell's highest filled and lowest empty levels at Γ, so tail and defect states count. The formation energy is from the elements' crystals and O₂ and N₂ molecules, with no correction. The quench is many orders of magnitude faster than any real melt's, and the glass has no hydrogen or pores, so a deposited film may be denser or lighter. This composition may crystallise or unmix when it is really melted.", "check_against_measurements": "None of these values has been checked against measurements.", "atoms_in_the_cell": {"Mg": 2, "O": 52, "Si": 25}, "shows_crystalline_order": false, "formation_energy_ev_per_atom": -2.899, "r2scan_gap_ev": 4.553, "hse06_gap_ev": 5.651, "relaxation": {"converged": true, "steps": 9, "energy_change_ev": -0.086, "largest_force_left_ev_per_angstrom": 0.064}, "structure_from_the_learned_potential": {"cubic_cell_side_angstrom": 10.559, "positions_angstrom": {"Mg": [[5.201, 4.977, 0.325], [2.246, 6.165, 9.103]], "O": [[0.224, 1.812, 2.369], [8.623, 10.557, 8.94], [3.913, 8.592, 1.6], [1.296, 4.503, 9.011], [0.455, 8.045, 4.585], [3.897, 6.344, 10.38], [4.581, 3.27, 0.829], [2.719, 6.28, 2.113], [2.153, 10.161, 8.713], [6.346, 9.199, 1.79], [4.36, 3.101, 5.89], [9.088, 6.095, 0.682], [8.345, 2.844, 2.701], [8.779, 4.094, 5.012], [10.54, 3.554, 6.908], [8.893, 1.293, 0.604], [9.787, 10.245, 5.326], [0.289, 7.79, 1.938], [5.538, 0.741, 6.017], [1.44, 10.174, 1.378], [6.023, 7.126, 3.498], [3.585, 7.161, 4.403], [3.912, 4.612, 3.78], [5.328, 8.507, 5.736], [7.87, 2.61, 9.26], [1.542, 5.585, 4.432], [1.918, 7.88, 0.088], [1.423, 10.541, 3.897], [9.843, 5.949, 3.352], [8.012, 1.661, 5.036], [1.606, 9.649, 6.287], [4.772, 0.588, 1.207], [6.589, 6.724, 0.894], [8.79, 0.248, 2.957], [2.186, 7.569, 7.873], [10.364, 2.157, 9.156], [6.983, 5.124, 9.606], [8.35, 7.834, 2.495], [10.055, 9.162, 10.542], [6.33, 3.607, 4.229], [2.781, 1.727, 2.289], [4.813, 10.126, 3.693], [1.936, 2.148, 7.832], [7.249, 9.756, 4.778], [10.028, 6.046, 6.022], [2.859, 1.577, 10.258], [4.274, 1.278, 8.078], [8.184, 7.761, 9.369], [6.079, 3.158, 7.647], [5.399, 5.695, 5.62], [8.274, 4.684, 7.515], [10.408, 8.794, 8.05]], "Si": [[9.554, 6.865, 2.079], [9.435, 4.583, 6.385], [8.975, 1.483, 9.582], [1.485, 8.977, 7.761], [0.684, 9.598, 4.988], [0.794, 8.825, 0.835], [4.888, 9.821, 2.082], [2.788, 1.104, 8.725], [9.265, 9.051, 9.154], [7.788, 6.465, 10.309], [3.797, 1.898, 0.995], [9.206, 1.581, 2.13], [3.209, 7.292, 0.94], [5.008, 4.239, 4.921], [2.912, 5.883, 3.666], [5.082, 2.046, 6.914], [0.187, 6.453, 4.626], [0.775, 3.182, 8.294], [7.287, 3.867, 8.475], [7.849, 3.068, 4.23], [6.788, 7.729, 2.223], [5.674, 9.98, 5.082], [5.129, 7.141, 4.879], [1.485, 0.797, 2.498], [8.483, 0.182, 4.547]]}}, "structure_relaxed_by_dft": {"cubic_cell_side_angstrom": 10.559, "positions_angstrom": {"Mg": [[5.164, 4.977, 0.352], [2.234, 6.126, 9.04]], "O": [[0.235, 1.829, 2.361], [8.641, 10.531, 8.968], [3.949, 8.583, 1.563], [1.277, 4.479, 8.958], [0.43, 8.027, 4.628], [3.878, 6.339, 10.337], [4.571, 3.275, 0.879], [2.762, 6.282, 2.073], [2.235, 10.155, 8.704], [6.383, 9.235, 1.753], [4.343, 3.173, 5.91], [9.092, 6.081, 0.695], [8.363, 2.855, 2.731], [8.703, 4.128, 5.053], [10.496, 3.45, 6.894], [8.872, 1.296, 0.631], [9.75, 10.21, 5.365], [0.312, 7.748, 1.99], [5.499, 0.794, 5.96], [1.418, 10.172, 1.384], [5.988, 7.182, 3.47], [3.559, 7.178, 4.387], [3.921, 4.635, 3.755], [5.28, 8.549, 5.717], [7.873, 2.588, 9.256], [1.544, 5.582, 4.383], [1.901, 7.891, 0.093], [1.369, 10.515, 3.897], [9.808, 5.936, 3.39], [8.02, 1.668, 5.047], [1.594, 9.66, 6.304], [4.779, 0.595, 1.162], [6.582, 6.72, 0.888], [8.82, 0.264, 2.984], [2.222, 7.567, 7.847], [10.378, 2.128, 9.188], [6.985, 5.097, 9.629], [8.347, 7.828, 2.479], [10.008, 9.119, 0.066], [6.302, 3.587, 4.218], [2.793, 1.687, 2.307], [4.805, 10.129, 3.648], [1.933, 2.12, 7.818], [7.214, 9.78, 4.751], [10.112, 5.985, 6.052], [2.864, 1.608, 10.253], [4.301, 1.351, 8.088], [8.199, 7.732, 9.37], [6.146, 3.174, 7.581], [5.404, 5.736, 5.578], [8.338, 4.718, 7.577], [10.457, 8.79, 8.123]], "Si": [[9.552, 6.842, 2.095], [9.45, 4.552, 6.403], [8.982, 1.462, 9.604], [1.534, 8.976, 7.778], [0.656, 9.59, 5.02], [0.784, 8.804, 0.872], [4.908, 9.831, 2.039], [2.811, 1.117, 8.722], [9.285, 9.035, 9.192], [7.793, 6.447, 10.315], [3.789, 1.902, 1.002], [9.214, 1.592, 2.148], [3.215, 7.304, 0.891], [5.003, 4.27, 4.905], [2.915, 5.902, 3.629], [5.076, 2.087, 6.891], [0.194, 6.434, 4.637], [0.765, 3.14, 8.279], [7.324, 3.857, 8.47], [7.831, 3.069, 4.25], [6.787, 7.757, 2.201], [5.642, 10.011, 5.053], [5.098, 7.184, 4.858], [1.471, 0.791, 2.513], [8.475, 0.187, 4.56]]}}, "run_times": ["a learned potential's quench at 7 K/ps in LAMMPS, 4 melts to a run, 4 runs (400 atoms): 4,184 to 5,241 s each on 4 vCPUs (AMD EPYC).", "a learned potential's quench of 6 small cells in LAMMPS (79 atoms): 211 s on 4 vCPUs (AMD EPYC).", "r²SCAN relaxation, 6 runs (79 to 81 atoms): 16 to 62 s each on 16 vCPUs (AMD EPYC).", "r²SCAN single point, 6 runs (79 to 81 atoms): 5 to 10 s each on 16 vCPUs (AMD EPYC, Intel Xeon).", "HSE06 single point, 6 runs (79 to 81 atoms): 14 to 28 s each on 16 vCPUs (AMD EPYC)."]}